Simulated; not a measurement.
{"series": "The head-to-tail 90° wall on (011), a twin that exchanges b and c, by the operation (a,c,−b), moving so that each oxygen stays within its own tetrahedron of cations, in crystals of the fluorite family on their own lattices", "what_changes": "the crystal", "about": "These values are gathered from the members' own records, and the series may have further members that aren't given here. A pair of members is compared in the methods that have both. The methods disagree on it if two put it in opposite orders, each by more than any stated margin, and it's otherwise too close to tell if one is within that margin. Signs are counted likewise. A percentage is null where the mean size is within the margin. Agreement between methods doesn't show that they're right.", "quantities": [{"quantity": "the wall's energy, in mJ/m²", "methods_and_checks": ["Plane-wave PAW DFT at 0 K in the DFT code. r²SCAN+rVV10, r²SCAN and PBEsol each have their own structures, and the LDA and HSE06 are single points on the first's, scaled to their own lattices. No directly measured wall energy was found to check these against."], "members": [{"member": "HfO₂", "r²SCAN+rVV10": 638.1, "r²SCAN": 616.3, "PBEsol": 585.5, "LDA": 615.7, "HSE06": 597.9}, {"member": "Hf₀.₅Zr₀.₅O₂ (ordered, in planes that alternate along a)", "r²SCAN+rVV10": 612.2, "r²SCAN": 593.0, "PBEsol": 563.4, "LDA": 588.5, "HSE06": 576.2}, {"member": "Hf₀.₇₅Zr₀.₂₅O₂ (ordered, with one Zr in each 12-atom cell)", "note": "In r²SCAN+rVV10: The cell's two walls aren't alike, so the energy rests on their mean, while the step is one's.", "r²SCAN+rVV10": 602.6, "r²SCAN": 581.5, "PBEsol": 555.3, "LDA": 582.2, "HSE06": 569.4}, {"member": "ZrO₂", "r²SCAN+rVV10": 542.0, "r²SCAN": 524.2, "PBEsol": 502.8, "LDA": 521.3, "HSE06": 519.7}], "agreement": {"margin": 2.0, "all methods": {"on_each_member's_sign": {"agree": 4, "disagree": 0}, "on_each_pair's_order": {"agree": 6, "disagree": 0}}, "r²SCAN against r²SCAN+rVV10": {"on_each_member's_sign": {"agree": 4, "disagree": 0}, "on_each_pair's_order": {"agree": 6, "disagree": 0}, "mean_difference": -20.0, "mean_absolute_difference_as_percent_of_the_mean_size": 3.3, "mean_absolute_difference_in_changes_between_members_as_percent_of_their_mean_size": 4.7}, "PBEsol against r²SCAN+rVV10": {"on_each_member's_sign": {"agree": 4, "disagree": 0}, "on_each_pair's_order": {"agree": 6, "disagree": 0}, "mean_difference": -47.0, "mean_absolute_difference_as_percent_of_the_mean_size": 7.8, "mean_absolute_difference_in_changes_between_members_as_percent_of_their_mean_size": 14.0}, "LDA against r²SCAN+rVV10": {"on_each_member's_sign": {"agree": 4, "disagree": 0}, "on_each_pair's_order": {"agree": 6, "disagree": 0}, "mean_difference": -21.8, "mean_absolute_difference_as_percent_of_the_mean_size": 3.6, "mean_absolute_difference_in_changes_between_members_as_percent_of_their_mean_size": 3.9}, "HSE06 against r²SCAN+rVV10": {"on_each_member's_sign": {"agree": 4, "disagree": 0}, "on_each_pair's_order": {"agree": 6, "disagree": 0}, "mean_difference": -32.9, "mean_absolute_difference_as_percent_of_the_mean_size": 5.5, "mean_absolute_difference_in_changes_between_members_as_percent_of_their_mean_size": 19.0}}}, {"quantity": "the barrier to one step of the whole wall, in mJ/m²", "methods_and_checks": ["Plane-wave PAW DFT at 0 K in the DFT code. r²SCAN+rVV10, r²SCAN and PBEsol each have their own structures, and the LDA and HSE06 are single points on the first's, scaled to their own lattices. These barriers are for a periodic cell, and none has been checked against a measurement. In AlN eight defects' effects on one changed by 100% of their mean size, on average, in a cell of twice the area."], "members": [{"member": "HfO₂", "r²SCAN+rVV10": 141.0, "r²SCAN": 134.8, "PBEsol": 129.8, "LDA": 135.3, "HSE06": 121.8}, {"member": "Hf₀.₅Zr₀.₅O₂ (ordered, in planes that alternate along a)", "r²SCAN+rVV10": 102.8, "r²SCAN": 96.6, "PBEsol": 95.3, "LDA": 95.9, "HSE06": 90.9}, {"member": "Hf₀.₇₅Zr₀.₂₅O₂ (ordered, with one Zr in each 12-atom cell)", "note": "In r²SCAN+rVV10: The cell's two walls aren't alike, so the energy rests on their mean, while the step is one's.", "r²SCAN+rVV10": 136.9, "r²SCAN": 132.7, "PBEsol": 128.9, "LDA": 131.2, "HSE06": 122.1}, {"member": "ZrO₂", "r²SCAN+rVV10": 99.5, "r²SCAN": 95.2, "PBEsol": 94.2, "LDA": 92.1, "HSE06": 88.2}], "agreement": {"margin": 2.0, "all methods": {"on_each_member's_sign": {"agree": 4, "disagree": 0}, "on_each_pair's_order": {"agree": 4, "disagree": 0, "too_close_to_tell": 2}}, "r²SCAN against r²SCAN+rVV10": {"on_each_member's_sign": {"agree": 4, "disagree": 0}, "on_each_pair's_order": {"agree": 5, "disagree": 0, "too_close_to_tell": 1}, "mean_difference": -5.23, "mean_absolute_difference_as_percent_of_the_mean_size": 4.4, "mean_absolute_difference_in_changes_between_members_as_percent_of_their_mean_size": 5.0}, "PBEsol against r²SCAN+rVV10": {"on_each_member's_sign": {"agree": 4, "disagree": 0}, "on_each_pair's_order": {"agree": 4, "disagree": 0, "too_close_to_tell": 2}, "mean_difference": -8.0, "mean_absolute_difference_as_percent_of_the_mean_size": 6.7, "mean_absolute_difference_in_changes_between_members_as_percent_of_their_mean_size": 11.5}, "LDA against r²SCAN+rVV10": {"on_each_member's_sign": {"agree": 4, "disagree": 0}, "on_each_pair's_order": {"agree": 6, "disagree": 0}, "mean_difference": -6.43, "mean_absolute_difference_as_percent_of_the_mean_size": 5.4, "mean_absolute_difference_in_changes_between_members_as_percent_of_their_mean_size": 4.0}, "HSE06 against r²SCAN+rVV10": {"on_each_member's_sign": {"agree": 4, "disagree": 0}, "on_each_pair's_order": {"agree": 5, "disagree": 0, "too_close_to_tell": 1}, "mean_difference": -14.3, "mean_absolute_difference_as_percent_of_the_mean_size": 11.9, "mean_absolute_difference_in_changes_between_members_as_percent_of_their_mean_size": 16.8}}}]}